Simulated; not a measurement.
{"material": "Pnma GeS(100) on P-3m1 HfSe₂(0001)", "family": "junctions of semiconductors and insulators", "design": {"substrate": "HfSe2", "film": "GeS", "fit": 1}, "method": "One abrupt interface between two stoichiometric slabs in vacuum, at 0 K, with the film strained to the substrate. Indices are on the axes of each space group's standard setting. Each crystal was relaxed beforehand in r²SCAN+rVV10 in VASP. The learned potential PET-MAD ranked its faces and endings, and with D3 chose the arrangement, and but for magnetic metals and some other magnets set the film's thinning and inner displacements and each slab's far face, which DFT holds as they are. r²SCAN+rVV10 in our DFT code (PAW, 480 eV, dipole correction) relaxed up to 6 Å on each side of the interface, and the same atoms of each slab alone, for up to three pairs of endings. The values are those of the pair with the highest work of separation less the cost of its two cuts, which is the potential's less what the bare slabs gain in DFT. Band edges are those of the unstrained bulk crystals in HSE06, plus any spin–orbit shift from r²SCAN in VASP, lined up by the atoms' potentials in each slab's middle, and followed to the interface along any field there.", "check_against_measurements": {"summary": "The valence offsets were compared with published measurements on 103 pairs, whatever face was measured, and the conduction offsets on 40, many of them derived from measured gaps. They were 0.91 and 0.93 eV off (root mean square). Half of the valence offsets were within 0.38 eV, but 19 missed by over 1 eV, and the worst by 3.9 eV. Sorted afterwards, those with a face that is said to be made neutral by a partly filled plane, or with a warning of a field, did no better than predicting no change, and those with a gap of over 6 eV were about 1.2 eV off. The work and the dipole are unchecked. About a fifth of the library was added after this comparison: most of its magnets, ordered alloys and semimetals, every crystal of over 24 atoms, and those with Pr, Nd or a noble gas.", "properties": {"valence offset": {"bar": "missed, with a mean error in a change of 0.92 eV, against a bar of 0.35 and 1.76 for predicting no change", "least_change_taken_as_resolved": "0.95 eV"}, "conduction offset": {"bar": "missed, with a mean error in a change of 0.70 eV, against a bar of 0.35 and 1.42 for predicting no change", "least_change_taken_as_resolved": "0.95 eV"}}}, "warnings": ["Nothing tests how far the two crystals would react in time, or whether this interface could be grown. Other faces, endings or oxygen contents can give very different values."], "caution": "Some of these results are doubtful; see the notes after them.", "substrate": {"formula": "HfSe2", "space_group": "P-3m1", "lattice_lengths_A": [3.755, 3.755, 6.19], "face": "(0001)", "cells_in_the_ending": 1, "outer_planes_before_relaxing": "Se, Hf at 1.6 Å", "on_the_relaxed_bare_face": "each element's outermost atom lies at a depth of 0.0 Å for Se and 1.6 Å for Hf", "hse06_gap_eV": 1.0, "r2scan_rvv10_gap_without_spin_orbit_coupling_eV": 0.78, "spin_orbit_coupling_included": true, "bare_ionisation_energy_eV": 5.87, "bare_electron_affinity_eV": 4.87}, "film": {"formula": "GeS", "space_group": "Pnma", "lattice_lengths_A": [10.519, 3.602, 4.409], "face": "(100)", "cells_in_the_ending": 1, "outer_planes_before_relaxing": "GeS, GeS at 2.5 Å", "on_the_relaxed_bare_face": "each element's outermost atom lies at a depth of 0.0 Å for Ge and 0.3 Å for S", "note": "The lattice lengths are the unstrained crystal's, and the bare levels the strained film's.", "hse06_gap_eV": 1.69, "r2scan_rvv10_gap_without_spin_orbit_coupling_eV": 1.3, "spin_orbit_coupling_included": true, "bare_ionisation_energy_eV": 5.17, "bare_electron_affinity_eV": 3.48}, "fit": "3 cells of GeS(100) on 4 of HfSe₂(0001), with [010] along [11-20], in 48.8 Å² and 108 atoms; the film is strained by +4.2% and −1.7% in the plane and −0.4% along its normal", "values": {"valence_offset_eV": 0.61, "conduction_offset_eV": 1.3, "work_of_separation_J_per_m2": 0.31, "shortest_distance_across_A": 3.3, "interface_dipole_eV": -0.09, "alignment": "staggered (type II), with the lower conduction edge in HfSe₂ and the higher valence edge in GeS"}, "standard_errors": {"valence_offset_eV": 0.2, "conduction_offset_eV": 0.2, "interface_dipole_eV": 0.2}, "definitions": {"valence_offset_eV": "The film's valence edge less the substrate's.", "conduction_offset_eV": "The film's conduction edge less the substrate's.", "work_of_separation_J_per_m2": "The energy to part the interface into two relaxed slabs, with the film still strained.", "shortest_distance_across_A": "The shortest distance between an atom of the substrate and one of the film.", "interface_dipole_eV": "How far joining raises the film's levels against the substrate's, from where a common vacuum level puts them.", "standard_errors": "Rough allowances for tied endings, a field in a slab, charge in r²SCAN's bands or a semimetal's gap on the k-mesh. They aren't statistical, and leave out the method's own error."}, "search": ["the learned potential PET-MAD, with D3's dispersion, relaxed 32 placings, and has a work of separation of 0.31 J/m² for this one", "HfSe₂ ends, before relaxing and in one cell of its face, in Se, Hf at 1.6 Å", "GeS ends, before relaxing and in one cell of its face, in GeS, GeS at 2.5 Å"], "other_endings": [], "bonding": "shortest distance across 3.30 Å (Ge–Se, the film's atom first); contacts within 1.17 times their covalent radii and 0.7 Å of both atoms' shortest: none", "structure": {"cell_A": [[3.755, 0.0, 0.0], [0.0, 13.007, 0.0], [0.0, 0.0, 64.0]], "symbols": "Se Hf Se Se Hf Se Se Hf Se Se Hf Se Se Hf Se Se Hf Se Se Hf Se Se Hf Se Se Hf Se Se Hf Se Se Hf Se Se Hf Se Se Hf Se Se Hf Se Se Hf Se Se Hf Se Ge S S Ge Ge S S Ge Ge S S Ge Ge S S Ge Ge S S Ge Ge S S Ge Ge S S Ge Ge S S Ge Ge S S Ge Ge S S Ge Ge S S Ge Ge S S Ge Ge S S Ge Ge S S Ge Ge S S Ge", "substrate_atoms": 48, "positions_from_the_learned_potential_A": [[1.87, 1.08, 7.67], [3.75, 13.0, 9.23], [3.75, 2.17, 10.78], [1.88, 1.08, 13.88], [0.0, 0.0, 15.44], [3.75, 2.17, 16.99], [1.88, 1.08, 20.07], [0.0, 0.0, 21.63], [3.75, 2.17, 23.18], [1.89, 1.09, 26.3], [0.01, 13.0, 27.83], [0.01, 2.17, 29.39], [3.75, 4.33, 7.67], [1.87, 3.25, 9.23], [1.88, 5.42, 10.78], [3.75, 4.34, 13.88], [1.88, 3.25, 15.44], [1.88, 5.42, 16.99], [3.75, 4.34, 20.07], [1.88, 3.25, 21.63], [1.88, 5.42, 23.18], [0.01, 4.35, 26.29], [1.89, 3.27, 27.83], [1.88, 5.44, 29.39], [1.87, 7.59, 7.67], [3.75, 6.5, 9.23], [3.75, 8.67, 10.78], [1.88, 7.59, 13.88], [-0.0, 6.5, 15.44], [3.75, 8.67, 16.99], [1.88, 7.59, 20.07], [-0.0, 6.5, 21.63], [3.75, 8.67, 23.18], [1.89, 7.6, 26.28], [0.01, 6.52, 27.83], [0.01, 8.69, 29.4], [3.75, 10.84, 7.67], [1.87, 9.75, 9.23], [1.88, 11.93, 10.78], [3.75, 10.84, 13.88], [1.88, 9.76, 15.44], [1.88, 11.92, 16.99], [3.75, 10.84, 20.07], [1.88, 9.76, 21.63], [1.88, 11.92, 23.18], [0.01, 10.85, 26.28], [1.89, 9.76, 27.83], [1.89, 11.93, 29.4], [1.95, 0.13, 56.33], [0.07, 11.56, 56.04], [1.95, 0.7, 54.01], [0.07, 2.28, 53.72], [1.95, 11.94, 51.01], [0.08, 0.52, 50.73], [1.95, 2.68, 48.66], [0.08, 1.11, 48.38], [1.95, 0.07, 45.77], [0.07, 11.49, 45.49], [1.95, 0.66, 43.43], [0.07, 2.23, 43.15], [1.95, 11.94, 40.54], [0.08, 0.52, 40.26], [1.95, 2.68, 38.19], [0.08, 1.11, 37.91], [1.93, 0.09, 35.13], [0.05, 11.51, 34.85], [1.93, 0.72, 32.83], [0.06, 2.34, 32.66], [1.95, 8.8, 56.33], [0.07, 7.22, 56.04], [1.95, 9.37, 54.01], [0.07, 10.95, 53.72], [1.95, 7.61, 51.01], [0.08, 9.19, 50.73], [1.95, 11.35, 48.66], [0.08, 9.78, 48.38], [1.95, 8.74, 45.77], [0.07, 7.16, 45.49], [1.95, 9.33, 43.43], [0.07, 10.9, 43.15], [1.95, 7.61, 40.54], [0.08, 9.19, 40.26], [1.95, 11.35, 38.19], [0.08, 9.78, 37.91], [1.93, 8.79, 35.15], [0.06, 7.2, 34.92], [1.93, 9.32, 32.82], [0.05, 10.91, 32.52], [1.95, 4.47, 56.33], [0.07, 2.89, 56.04], [1.95, 5.04, 54.01], [0.07, 6.62, 53.72], [1.95, 3.27, 51.01], [0.08, 4.85, 50.73], [1.95, 7.02, 48.66], [0.08, 5.44, 48.38], [1.95, 4.4, 45.77], [0.07, 2.82, 45.49], [1.95, 4.99, 43.43], [0.07, 6.57, 43.15], [1.95, 3.27, 40.54], [0.08, 4.85, 40.26], [1.95, 7.02, 38.19], [0.08, 5.44, 37.91], [1.93, 4.42, 35.28], [0.06, 2.83, 35.04], [1.94, 4.96, 32.95], [0.06, 6.54, 32.6]], "relaxed_positions_A": [[1.87, 1.08, 7.67], [3.75, 13.0, 9.23], [3.75, 2.17, 10.78], [1.88, 1.08, 13.88], [0.0, 0.0, 15.44], [3.75, 2.17, 16.99], [1.88, 1.08, 20.07], [0.0, 0.0, 21.63], [3.75, 2.17, 23.18], [1.89, 1.08, 26.28], [0.01, 13.01, 27.84], [0.01, 2.18, 29.38], [3.75, 4.33, 7.67], [1.87, 3.25, 9.23], [1.88, 5.42, 10.78], [3.75, 4.34, 13.88], [1.88, 3.25, 15.44], [1.88, 5.42, 16.99], [3.75, 4.34, 20.07], [1.88, 3.25, 21.63], [1.88, 5.42, 23.18], [0.01, 4.35, 26.28], [1.89, 3.25, 27.82], [1.89, 5.43, 29.39], [1.87, 7.59, 7.67], [3.75, 6.5, 9.23], [3.75, 8.67, 10.78], [1.88, 7.59, 13.88], [0.0, 6.5, 15.44], [3.75, 8.67, 16.99], [1.88, 7.59, 20.07], [0.0, 6.5, 21.63], [3.75, 8.67, 23.18], [1.89, 7.6, 26.28], [0.01, 6.52, 27.84], [0.01, 8.69, 29.41], [3.75, 10.84, 7.67], [1.87, 9.75, 9.23], [1.88, 11.93, 10.78], [3.75, 10.84, 13.88], [1.88, 9.76, 15.44], [1.88, 11.92, 16.99], [3.75, 10.84, 20.07], [1.88, 9.76, 21.63], [1.88, 11.92, 23.18], [0.01, 10.84, 26.28], [1.89, 9.77, 27.85], [1.89, 11.93, 29.41], [1.92, 0.16, 56.28], [0.04, 11.58, 55.99], [1.92, 0.73, 53.96], [0.04, 2.31, 53.67], [1.92, 11.97, 50.97], [0.05, 0.54, 50.69], [1.92, 2.71, 48.62], [0.05, 1.13, 48.34], [1.92, 0.09, 45.73], [0.04, 11.52, 45.44], [1.92, 0.68, 43.38], [0.04, 2.25, 43.1], [1.92, 11.97, 40.5], [0.05, 0.54, 40.21], [1.92, 2.71, 38.15], [0.05, 1.13, 37.86], [1.94, 0.08, 35.14], [0.06, 11.51, 34.86], [1.94, 0.73, 32.82], [0.06, 2.33, 32.67], [1.92, 8.83, 56.28], [0.04, 7.25, 55.99], [1.92, 9.4, 53.96], [0.04, 10.98, 53.67], [1.92, 7.63, 50.97], [0.05, 9.21, 50.69], [1.92, 11.38, 48.62], [0.05, 9.8, 48.34], [1.92, 8.76, 45.73], [0.04, 7.18, 45.44], [1.92, 9.35, 43.38], [0.04, 10.93, 43.1], [1.92, 7.63, 40.5], [0.05, 9.21, 40.21], [1.92, 11.38, 38.15], [0.05, 9.8, 37.86], [1.94, 8.78, 35.16], [0.06, 7.19, 34.92], [1.93, 9.33, 32.8], [0.05, 10.91, 32.53], [1.92, 4.49, 56.28], [0.04, 2.91, 55.99], [1.92, 5.06, 53.96], [0.04, 6.64, 53.67], [1.92, 3.3, 50.97], [0.05, 4.88, 50.69], [1.92, 7.04, 48.62], [0.05, 5.47, 48.34], [1.92, 4.43, 45.73], [0.04, 2.85, 45.44], [1.92, 5.02, 43.38], [0.04, 6.59, 43.1], [1.92, 3.3, 40.5], [0.05, 4.88, 40.21], [1.92, 7.04, 38.15], [0.05, 5.47, 37.86], [1.94, 4.41, 35.29], [0.06, 2.82, 35.03], [1.94, 4.97, 32.94], [0.06, 6.54, 32.62]], "largest_force_eV_per_A": 0.023}, "notes_on_the_results": {"warnings": ["In r²SCAN's narrower gaps the two crystals' bands overlap, so charge that passes between them may make the offsets too small."]}, "run_times": ["structure search with the learned potential PET-MAD and D3 (108 atoms): 125 s on 16 vCPUs (AMD EPYC).", "r²SCAN+rVV10 potentials and edges of a bulk crystal in our DFT code, 2 runs (3 to 8 atoms): 3 to 6 s each on 16 vCPUs (AMD EPYC, Intel Xeon).", "HSE06 band edges of a bulk crystal in our DFT code, 2 runs (3 to 8 atoms): 6 s each on 16 vCPUs (AMD EPYC).", "r²SCAN+rVV10 relaxation of a slab in our DFT code, 3 runs (48 to 108 atoms): 74 to 510 s each on 16 vCPUs (Intel Xeon).", "r²SCAN+rVV10 single point of a slab in our DFT code, 3 runs (48 to 108 atoms): 45 to 256 s each on 16 vCPUs (Intel Xeon)."]}